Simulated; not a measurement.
{"material": "amorphous Si₅₁Al₄₉ oxynitride with 34% N", "family": "silicate, aluminate and oxynitride glasses", "design": {"Al": 49, "Mg": 0, "Sr": 0, "La": 0, "Y": 0, "Sc": 0, "Ta": 0, "Ti": 0, "nitrogen": 34}, "nominal_atomic_percent": {"Si": 20.4, "Al": 19.6, "O": 39.6, "N": 20.4}, "method": "One small cell of this glass, which a learned potential quenched from the melt. r²SCAN in the DFT code relaxed the atoms without spin, in a cell whose volume the potential had set, and HSE06 was run on the result. A gap lies between a cell's highest filled and lowest empty levels at Γ, so tail and defect states count. The formation energy is from the elements' crystals and O₂ and N₂ molecules, with no correction. The quench is many orders of magnitude faster than any real melt's, and the glass has no hydrogen or pores, so a deposited film may be denser or lighter. This composition may crystallise, unmix or lose nitrogen when it is really melted.", "check_against_measurements": "None of these values has been checked against measurements.", "atoms_in_the_cell": {"Al": 15, "N": 17, "O": 31, "Si": 17}, "shows_crystalline_order": false, "formation_energy_ev_per_atom": -2.26, "r2scan_gap_ev": 3.197, "hse06_gap_ev": 4.135, "relaxation": {"converged": true, "steps": 6, "energy_change_ev": -0.122, "largest_force_left_ev_per_angstrom": 0.023}, "structure_from_the_learned_potential": {"cubic_cell_side_angstrom": 9.881, "positions_angstrom": {"Al": [[0.914, 6.333, 0.708], [3.325, 8.049, 7.744], [7.423, 3.766, 3.597], [5.098, 8.933, 2.503], [2.165, 8.785, 1.527], [2.179, 3.347, 0.397], [0.312, 7.74, 5.982], [4.373, 3.423, 2.708], [8.08, 2.52, 6.846], [3.835, 5.935, 0.644], [0.634, 0.167, 4.125], [5.93, 6.225, 8.822], [7.954, 6.749, 1.671], [5.126, 3.138, 9.648], [8.155, 9.676, 6.583]], "N": [[3.855, 9.386, 1.235], [4.685, 1.117, 5.661], [8.835, 1.015, 0.578], [0.849, 8.477, 0.103], [9.851, 6.136, 9.006], [3.98, 7.646, 6.111], [1.048, 4.65, 3.966], [6.468, 6.316, 7.046], [9.681, 6.247, 2.173], [6.609, 8.836, 5.84], [8.216, 4.082, 5.292], [2.535, 1.849, 6.534], [7.969, 4.209, 7.84], [1.508, 7.297, 4.598], [3.853, 9.755, 8.242], [4.412, 7.364, 9.268], [0.792, 9.656, 2.394]], "O": [[8.565, 2.827, 2.706], [9.261, 6.149, 5.991], [5.791, 3.235, 3.572], [4.419, 5.286, 2.371], [9.521, 9.267, 5.339], [0.928, 4.054, 6.577], [3.823, 2.971, 1.06], [5.938, 0.23, 3.447], [5.003, 4.894, 9.569], [2.45, 9.785, 4.652], [7.458, 1.316, 5.561], [0.693, 1.913, 4.342], [7.141, 5.347, 2.704], [1.538, 7.77, 7.428], [7.411, 5.982, 0.026], [1.59, 2.702, 8.836], [9.052, 8.412, 7.583], [7.553, 1.018, 7.978], [6.213, 9.608, 9.827], [8.266, 8.444, 1.352], [1.071, 2.805, 1.771], [4.683, 2.478, 8.146], [6.04, 7.405, 2.076], [9.69, 1.814, 7.002], [9.131, 3.825, 0.316], [4.012, 8.011, 3.519], [2.273, 5.106, 0.391], [5.784, 6.363, 4.604], [2.23, 6.952, 1.986], [6.582, 2.356, 0.255], [3.009, 2.583, 3.715]], "Si": [[0.278, 7.734, 8.571], [5.712, 6.113, 3.033], [1.081, 6.328, 3.243], [4.62, 9.143, 9.646], [3.03, 8.083, 4.764], [7.275, 0.985, 9.604], [6.133, 0.415, 5.044], [4.015, 1.293, 7.316], [9.2, 2.545, 1.283], [7.738, 5.282, 6.54], [1.321, 3.048, 3.426], [8.611, 4.998, 9.198], [1.193, 2.573, 7.284], [3.139, 1.409, 5.033], [5.699, 7.398, 5.907], [9.548, 9.381, 1.159], [0.021, 4.648, 5.383]]}}, "structure_relaxed_by_dft": {"cubic_cell_side_angstrom": 9.881, "positions_angstrom": {"Al": [[0.905, 6.355, 0.718], [3.327, 8.05, 7.737], [7.417, 3.747, 3.594], [5.107, 8.952, 2.501], [2.179, 8.807, 1.523], [2.189, 3.338, 0.397], [0.311, 7.737, 5.985], [4.379, 3.407, 2.712], [8.091, 2.505, 6.848], [3.815, 5.936, 0.676], [0.631, 0.157, 4.119], [5.911, 6.206, 8.822], [7.937, 6.752, 1.656], [5.139, 3.134, 9.65], [8.149, 9.666, 6.594]], "N": [[3.872, 9.42, 1.233], [4.688, 1.097, 5.674], [8.843, 1.003, 0.571], [0.87, 8.452, 0.113], [9.853, 6.138, 9.013], [3.988, 7.663, 6.106], [1.018, 4.656, 3.953], [6.458, 6.308, 7.04], [9.676, 6.318, 2.175], [6.604, 8.843, 5.851], [8.201, 4.07, 5.295], [2.549, 1.869, 6.552], [7.972, 4.193, 7.836], [1.511, 7.33, 4.583], [3.859, 9.749, 8.228], [4.408, 7.369, 9.274], [0.771, 9.618, 2.397]], "O": [[8.549, 2.811, 2.693], [9.263, 6.134, 5.97], [5.782, 3.218, 3.6], [4.431, 5.273, 2.387], [9.523, 9.261, 5.345], [0.919, 4.062, 6.585], [3.831, 2.951, 1.064], [5.965, 0.229, 3.452], [4.99, 4.888, 9.595], [2.446, 9.81, 4.65], [7.457, 1.313, 5.561], [0.672, 1.916, 4.336], [7.141, 5.334, 2.709], [1.532, 7.767, 7.425], [7.407, 5.963, 0.01], [1.595, 2.697, 8.838], [9.037, 8.388, 7.586], [7.542, 1.028, 7.98], [6.209, 9.635, 9.809], [8.259, 8.428, 1.261], [1.066, 2.793, 1.77], [4.713, 2.469, 8.146], [6.05, 7.405, 2.096], [9.698, 1.808, 7.015], [9.136, 3.837, 0.328], [4.007, 8.046, 3.517], [2.259, 5.093, 0.406], [5.789, 6.376, 4.602], [2.246, 6.938, 1.967], [6.603, 2.37, 0.266], [2.994, 2.604, 3.714]], "Si": [[0.28, 7.74, 8.572], [5.728, 6.109, 3.041], [1.085, 6.365, 3.225], [4.622, 9.162, 9.638], [3.041, 8.098, 4.763], [7.279, 0.995, 9.606], [6.138, 0.415, 5.047], [4.023, 1.292, 7.322], [9.195, 2.535, 1.278], [7.719, 5.27, 6.544], [1.304, 3.049, 3.43], [8.618, 4.99, 9.186], [1.196, 2.58, 7.279], [3.151, 1.418, 5.05], [5.702, 7.408, 5.908], [9.552, 9.359, 1.142], [0.013, 4.636, 5.384]]}}, "run_times": ["a learned potential's quench at 7 K/ps in LAMMPS, 4 melts to a run, 4 runs (400 atoms): 4,564 to 4,688 s each on 4 vCPUs (AMD EPYC).", "a learned potential's quench of 6 small cells in LAMMPS (80 atoms): 306 s on 4 vCPUs (AMD EPYC).", "r²SCAN relaxation, 6 runs (80 atoms): 15 to 77 s each on 16 vCPUs (AMD EPYC, Intel Xeon).", "r²SCAN single point, 6 runs (80 atoms): 5 to 12 s each on 16 vCPUs (AMD EPYC, Intel Xeon).", "HSE06 single point, 6 runs (80 atoms): 11 to 23 s each on 16 vCPUs (AMD EPYC, Intel Xeon)."]}